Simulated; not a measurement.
{"title": "Diffusion of F through MoP, as an interstitial", "series": ["F in conducting borides, oxides and phosphides, between the sites", "Light impurities in MoP, between the sites"], "method": "Plane-wave PAW DFT in VASP 6.6.1, in a neutral periodic cell of the ideal crystal, of fixed size, with no spin–orbit coupling. The supercells have no spin, though PBEsol tested the guest's main structures for a moment. The learned potentials PET-MAD-S 1.6 and PET-OMAD-S 1.0 proposed structures and shaped the optimiser's steps, and give none of the values. r²SCAN relaxed them with quicker settings: a coarse 2×2×2 k-mesh, a smearing of 0.2 eV, a cutoff of 400 eV, and softer PAW datasets, some with fewer semicore shells. Those also gave the guest's force constants, by central differences with the host held still. Its final energies are single points at 500 eV, with the recommended or harder datasets, on a 5×5×5 mesh in the coarse mesh's density (Harris's energy), extrapolated from a smearing of 0.1 eV to none. For those each structure was given any symmetry that it had within 0.1 Å, and stretched to those datasets' lattice, which was relaxed at 800 eV. r²SCAN+rVV10, PBEsol and RPBE gave single points at those structures on the coarse mesh, stretched to each one's own lattice (for r²SCAN+rVV10 only to first order, by the pressure), and take r²SCAN's correction for the mesh and its force constants. Each relaxed its own gases and elements.", "search": "Between them the potentials found 13 forms and tried 75 paths. r²SCAN's runs on those that could matter numbered 12 for single points, 1 for relaxations and 2 for searches for saddles. Each new saddle that converged was followed down to its ends. Twenty random cases were searched again, harder and from another seed but with the same potentials. They gave no path that was over 0.02 eV (1%) lower. The guest may push out a host atom that stays near, but the crystal has no other defect. In a real film, grain boundaries are often much faster than the lattice.", "definitions": "A migration barrier is the highest saddle of the lowest path found on which the guest can travel without end in those directions, over its lowest form. Directions are on the conventional cell's three axes. The diffusivity is a lone interstitial's, from harmonic transition-state theory for each hop found, summed over the crystal's network of them. It counts only the guest's own vibrations, and leaves out the host's, tunnelling, recrossing, expansion, melting and changes of phase. The theory fails where a barrier is under a few kT, and an error of 0.1 eV is 0.75 decades at 400 °C. The activation energy and D₀ are those of the tangent to ln D against 1/kT. The permeability is the interstitials' steady flux times a film's thickness, with 1 bar of each named gas on one side and no guest on the other. It assumes a dilute solution, surfaces in equilibrium with the gases, and that no compound of the guest forms, so under a reactive gas it's only a coefficient, to be scaled down to the guest's real activity. A relaxation volume is the defect's swelling of the crystal at a fixed shape: the rise in the cell's pressure times its volume, over the bulk modulus for an even scaling of the perfect crystal. A free crystal's can differ much where the crystal is anisotropic or its atoms shift under pressure, and a small one even in sign. The strain energy is roughly what the even swelling would release, and hasn't been taken off.", "known_errors": "We found no sound measurement for this sort of guest and host, so these values are unchecked. In tests, a still finer mesh moved barriers by up to 0.04 eV (3%) in eight cases, harder datasets at 600 eV by up to 0.01 eV (1%) in six, and a self-consistent density by as much in five. The fine mesh's own correction can be 0.2 eV (about 10%), so the path that the coarse one chose may not be quite the lowest. The cell's size wasn't tested. Relaxation volumes come from the coarse mesh, and were up to 12% off for five interstitials, and probably about 20% for copper's vacancy, though one doubtful test gave 50%. A hop that seemed to lie well under the highest had only one single point, which can miss its top.", "host": {"name": "MoP", "structure": "WC type", "space_group": "P-6m2 (187)", "r²SCAN lattice constants, Å": [3.237, 3.237, 3.184], "r²SCAN bulk modulus, under a uniform stretch with no relaxation, GPa": 233, "supercell": "128 sites, about 13 Å or more from their images", "formation energy, eV per atom": {"r²SCAN": -0.7, "r²SCAN+rVV10": -0.72, "PBEsol": -0.76, "RPBE": -0.63}, "r²SCAN mean Bader charges, e": {"Mo": 0.76, "P": -0.76}}, "traps": "In r²SCAN, the Mo vacancy binds this guest by 1.97 eV. In r²SCAN, the P vacancy binds this guest by 2.80 eV. Such traps lower the effective diffusivity, but not the steady permeation by interstitials.", "values": {"migration barrier in all three dimensions, eV": {"static": {"r²SCAN": 2.64, "r²SCAN+rVV10": 2.66, "PBEsol": 2.22, "RPBE": 2.19}, "with zero-point energies": {"r²SCAN": 2.61, "r²SCAN+rVV10": 2.63, "PBEsol": 2.2, "RPBE": 2.16}}, "agreement": "r²SCAN, r²SCAN+rVV10, PBEsol and RPBE put the lowest static barrier from 2.19 to 2.66 eV, a spread of 18% of r²SCAN's value.", "diffusivity in the fastest direction": {"direction, in r²SCAN at 400 °C": "along [0 0 1]", "log₁₀ D, with D in m²/s": {"100 °C": {"r²SCAN": -41.0, "r²SCAN+rVV10": -41.2, "PBEsol": -35.4, "RPBE": -34.9}, "400 °C": {"r²SCAN": -25.1, "r²SCAN+rVV10": -25.3, "PBEsol": -22.0, "RPBE": -21.7}, "800 °C": {"r²SCAN": -17.8, "r²SCAN+rVV10": -17.9, "PBEsol": -15.8, "RPBE": -15.7}}, "activation energy at 400 °C, eV": {"r²SCAN": 2.63, "r²SCAN+rVV10": 2.65, "PBEsol": 2.22, "RPBE": 2.18}, "log₁₀ D₀ at 400 °C, with D₀ in m²/s": {"r²SCAN": -5.4, "r²SCAN+rVV10": -5.4, "PBEsol": -5.4, "RPBE": -5.4}}, "diffusivity in the slowest direction": {"direction, in r²SCAN at 400 °C": "within the (0 0 1) plane", "log₁₀ D, with D in m²/s": {"100 °C": {"r²SCAN": -41.2, "r²SCAN+rVV10": -41.5, "PBEsol": -35.7, "RPBE": -35.1}, "400 °C": {"r²SCAN": -25.4, "r²SCAN+rVV10": -25.5, "PBEsol": -22.3, "RPBE": -22.0}, "800 °C": {"r²SCAN": -18.0, "r²SCAN+rVV10": -18.1, "PBEsol": -16.1, "RPBE": -15.9}}, "activation energy at 400 °C, eV": {"r²SCAN": 2.64, "r²SCAN+rVV10": 2.66, "PBEsol": 2.22, "RPBE": 2.19}, "log₁₀ D₀ at 400 °C, with D₀ in m²/s": {"r²SCAN": -5.6, "r²SCAN+rVV10": -5.6, "PBEsol": -5.7, "RPBE": -5.6}}, "log₁₀ of the permeability in the fastest direction, in atoms m⁻¹ s⁻¹": {"under F₂": {"100 °C": {"r²SCAN": -25.4, "r²SCAN+rVV10": -24.9, "PBEsol": -27.2, "RPBE": -30.0}, "400 °C": {"r²SCAN": -5.8, "r²SCAN+rVV10": -5.5, "PBEsol": -6.8, "RPBE": -8.4}, "800 °C": {"r²SCAN": 3.3, "r²SCAN+rVV10": 3.5, "PBEsol": 2.7, "RPBE": 1.7}}, "under HF and H₂": {"100 °C": {"r²SCAN": -62.8, "r²SCAN+rVV10": -62.2, "PBEsol": -64.3, "RPBE": -65.7}, "400 °C": {"r²SCAN": -26.7, "r²SCAN+rVV10": -26.4, "PBEsol": -27.5, "RPBE": -28.3}, "800 °C": {"r²SCAN": -9.9, "r²SCAN+rVV10": -9.7, "PBEsol": -10.4, "RPBE": -10.9}}}}, "the lowest form, in r²SCAN": {"form": "The guest lies 1.87 Å from the nearest site, which is one of Mo.", "guest's nearest atoms' distances, Å": {"Mo": [2.06, 2.06, 2.06], "P": [2.56, 2.56, 2.56, 2.57, 2.57, 2.57]}, "guest's Bader charge, e": -0.76, "guest's Bader volume, Å³": 7.5, "quanta of the guest's vibrations, meV": [36, 65, 65], "relaxation volume, Å³": 10.7, "strain energy of the fixed cell, eV": 0.04, "atoms around the guest (x y z from it, Å)": "Mo 0.00 2.06 0.00; Mo 1.78 -1.03 0.00; Mo -1.78 -1.03 0.00; P 0.00 -1.97 -1.65; P 0.00 -1.97 1.65; P 1.70 0.98 -1.65; P 1.70 0.98 1.65; P -1.70 0.98 -1.65; P -1.70 0.98 1.65"}, "the highest saddle for travel in all three dimensions, in r²SCAN": {"on a hop in which": "the guest moves 2.27 Å", "form": "The guest lies 1.21 Å from the nearest site, which is one of P.", "guest's nearest atoms' distances, Å": {"P": [1.73], "Mo": [2.05]}, "guest's Bader charge, e": -0.89, "guest's Bader volume, Å³": 8.0, "quanta of the guest's vibrations across the path, meV": [41, 67], "relaxation volume, Å³": 12.5, "strain energy of the fixed cell, eV": 0.06, "atoms around the guest (x y z from it, Å)": "P 1.59 0.08 0.66; Mo -0.84 1.44 -1.19; Mo 1.14 -1.70 -1.06; P -2.34 0.39 0.56; Mo -0.61 1.31 2.17; P -0.59 -2.52 0.54; P 0.99 0.37 -2.59; Mo -2.25 -1.52 -1.07; Mo 1.09 -1.65 2.16; Mo 2.72 1.28 -1.06; P -0.58 3.13 0.55; Mo -2.21 -1.52 2.12"}, "path": {"about": "These hops can be repeated without end, with any steps between forms that differ by under 0.35 Å, which are taken to have no barrier and aren't listed. Energies here are r²SCAN's with the quicker settings, which can be 0.1 eV or more off, over form A, which is the lowest. A form with no energy wasn't fully relaxed in DFT, and its shape may be a learned potential's.", "forms": {"A": {"energy, eV": 0.0, "form": "The guest lies 1.87 Å from the nearest site, which is one of Mo.", "guest's nearest atoms' distances, Å": {"Mo": [2.06, 2.06, 2.06], "P": [2.56, 2.56, 2.56, 2.57, 2.57, 2.57]}}, "B": {"energy, eV": null, "form": "The guest lies 0.88 Å from the nearest site, which is one of P. Site with no atom of its own within 0.7 Å: P (0.9 Å from the guest). An atom of P (1.7 Å from the guest) lies off the sites, or shares one.", "guest's nearest atoms' distances, Å": {"P": [1.69], "Mo": [2.1, 2.1]}}}, "hops": [{"from": "A", "to": "B", "in which": "the guest moves 2.27 Å", "top, eV": 2.66}, {"from": "B", "to": "A", "in which": "the guest moves 2.27 Å", "top, eV": 2.66}]}, "run_times": ["a perfect crystal, relaxed in r²SCAN in VASP, 4 runs (1 to 4 atoms): 63 to 2,263 s each on 32 vCPUs (AMD EPYC, Intel Xeon).", "a perfect crystal, relaxed in PBEsol in VASP, 3 runs (1 to 4 atoms): 40 to 911 s each on 32 vCPUs (AMD EPYC).", "a perfect crystal, relaxed in RPBE in VASP, 3 runs (1 to 4 atoms): 49 to 3,740 s each on 32 vCPUs (AMD EPYC, Intel Xeon).", "a perfect crystal, relaxed in r²SCAN+rVV10 in VASP, 3 runs (1 to 4 atoms): 50 to 1,752 s each on 32 vCPUs (AMD EPYC).", "a reference gas, relaxed in r²SCAN in VASP, with its vibrations, 3 runs (2 atoms): 197 to 355 s each on 16 vCPUs (AMD EPYC, Intel Xeon).", "a reference gas, relaxed in PBEsol in VASP, with its vibrations, 3 runs (2 atoms): 142 to 195 s each on 16 vCPUs (AMD EPYC, Intel Xeon).", "a reference gas, relaxed in RPBE in VASP, with its vibrations, 3 runs (2 atoms): 90 to 153 s each on 16 vCPUs (AMD EPYC).", "a reference gas, relaxed in r²SCAN+rVV10 in VASP, with its vibrations, 3 runs (2 atoms): 550 to 829 s each on 16 vCPUs (AMD EPYC).", "single points in r²SCAN and r²SCAN+rVV10 in VASP, with Bader charges by critic2, and r²SCAN's levels on the fine mesh, 4 runs (128 to 129 atoms): 3,260 to 10,830 s each on 32 vCPUs (AMD EPYC, Intel Xeon).", "a PBEsol single point in VASP, on the coarse mesh, 4 runs (128 to 129 atoms): 669 to 1,818 s each on 16 vCPUs (AMD EPYC).", "a RPBE single point in VASP, on the coarse mesh, 4 runs (128 to 129 atoms): 995 to 1,564 s each on 16 vCPUs (AMD EPYC, Intel Xeon).", "a search for forms and paths with the learned potential PET-MAD-S 1.6, which only proposes structures (129 atoms): 1,089 s on 8 vCPUs (AMD EPYC).", "a search for forms and paths with the learned potential PET-OMAD-S 1.0, which only proposes structures (129 atoms): 457 s on 8 vCPUs (AMD EPYC).", "the choice of the next runs, with any further paths from the learned potential PET-MAD-S 1.6, 4 runs: 1 to 2 s each on 4 vCPUs (AMD EPYC).", "a r²SCAN single point in VASP, to screen a proposed structure, 12 runs (129 atoms): 654 to 2,093 s each on 16 vCPUs (AMD EPYC, Intel Xeon).", "a r²SCAN relaxation in VASP, with the guest's force constants (129 atoms): 2,632 s on 32 vCPUs (AMD EPYC).", "a r²SCAN search for a saddle in VASP, with the guest's force constants and a descent to its ends, 2 runs (129 atoms): 5,658 to 10,022 s each on 32 vCPUs (AMD EPYC, Intel Xeon).", "PBEsol single points in VASP, with and without spin, 2 runs (129 atoms): 1,686 to 1,803 s each on 16 vCPUs (Intel Xeon)."]}